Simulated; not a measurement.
{"series": "Adsorption of chlorinating gases on TiN(111), with a full layer of NH in the places of the next N, beyond DFT", "what_changes": "the gas", "about": "These values are gathered from the members' own records, and the series may have further members that aren't given here. A pair of members is compared in the methods that have both. The methods disagree on it if two put it in opposite orders, each by more than any stated margin, and it's otherwise too close to tell if one is within that margin. Signs are counted likewise. A percentage is null where the mean size is within the margin. Agreement between methods doesn't show that they're right.", "quantities": [{"quantity": "adsorption energy, in eV", "methods_and_checks": ["Plane-wave PAW DFT, with one adsorbate in a periodic slab's cell. A learned potential proposed the poses, r²SCAN+rVV10 relaxed the best, and the other functionals took its lowest structure, which they relaxed again on metals and left as it was elsewhere, so another form may be lower in them. Each value is for the lowest structure found in which the adsorbate stays whole, counted from the clean slab and the free adsorbate, and is negative for binding. A member that reacted in every start, or in effect in its lowest structure, is missing. Reactions weren't searched for and no barrier was calculated, so a member with no remark on a lower product may be only metastable too. Members can also differ in their cell, as each one's coverage shows, and unlike surfaces in their slab's thickness and in how fully they're ended. The methods beyond DFT are single points on r²SCAN+rVV10's structures. The RPA takes the whole slab and PBEsol's orbitals, and rSE adds renormalised single excitations. A CCSD(T)-corrected value is RPA+rSE's on the slab, or failing that r²SCAN+rVV10's, plus CCSD(T)'s difference from it on a capped cluster."], "members": [{"member": "HCl", "note": "1.1 per nm²; no bond to the surface; the search also met a lower product of a reaction, at -0.75 eV in r²SCAN+rVV10; in r²SCAN+rVV10 its class is unchecked against measurements; its own record has a doubt; in RPA its class is unchecked against measurements. ", "RPA": -0.11, "r²SCAN+rVV10": -0.15, "rev-vdW-DF2": -0.14, "vdW-DF2": -0.16}, {"member": "BCl3", "note": "1.1 per nm²; B bonded to the surface's N at 1.49 Å, hydrogen-bonded, with 1 N–H bond of the slab opened; in r²SCAN+rVV10 its class is unchecked against measurements; in RPA its class is unchecked against measurements", "RPA": -1.01, "r²SCAN+rVV10": -1.26, "rev-vdW-DF2": -1.17, "vdW-DF2": -0.61}], "agreement": {"margin": 0.05, "all methods": {"on_each_member's_sign": {"agree": 2, "disagree": 0}, "on_each_pair's_order": {"agree": 1, "disagree": 0}}, "r²SCAN+rVV10 against RPA": {"on_each_member's_sign": {"agree": 2, "disagree": 0}, "on_each_pair's_order": {"agree": 1, "disagree": 0}, "mean_difference": -0.145, "mean_absolute_difference_as_percent_of_the_mean_size": 25.9, "mean_absolute_difference_in_changes_between_members_as_percent_of_their_mean_size": 23.3}, "rev-vdW-DF2 against RPA": {"on_each_member's_sign": {"agree": 2, "disagree": 0}, "on_each_pair's_order": {"agree": 1, "disagree": 0}, "mean_difference": -0.095, "mean_absolute_difference_as_percent_of_the_mean_size": 17.0, "mean_absolute_difference_in_changes_between_members_as_percent_of_their_mean_size": 14.4}, "vdW-DF2 against RPA": {"on_each_member's_sign": {"agree": 2, "disagree": 0}, "on_each_pair's_order": {"agree": 1, "disagree": 0}, "mean_difference": 0.175, "mean_absolute_difference_as_percent_of_the_mean_size": 40.2, "mean_absolute_difference_in_changes_between_members_as_percent_of_their_mean_size": 50.0}}}]}